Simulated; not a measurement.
{"material": "F-43m AlP(110) on Fm-3m BaTe(100)", "family": "junctions of semiconductors and insulators", "design": {"substrate": "BaTe", "film": "AlP", "fit": 1}, "method": "One abrupt interface between two stoichiometric slabs in vacuum, at 0 K, with the film strained to the substrate. Indices are on the axes of each space group's standard setting. Each crystal was relaxed beforehand in r²SCAN+rVV10 in VASP. The learned potential PET-MAD ranked its faces and endings, and with D3 chose the arrangement, and but for magnetic metals and some other magnets set the film's thinning and inner displacements and each slab's far face, which DFT holds as they are. r²SCAN+rVV10 in our DFT code (PAW, 480 eV, dipole correction) relaxed up to 6 Å on each side of the interface, and the same atoms of each slab alone, for up to three pairs of endings. The values are those of the pair with the highest work of separation less the cost of its two cuts, which is the potential's less what the bare slabs gain in DFT. Band edges are those of the unstrained bulk crystals in HSE06, plus any spin–orbit shift from r²SCAN in VASP, lined up by the atoms' potentials in each slab's middle, and followed to the interface along any field there.", "check_against_measurements": {"summary": "The valence offsets were compared with published measurements on 103 pairs, whatever face was measured, and the conduction offsets on 40, many of them derived from measured gaps. They were 0.91 and 0.93 eV off (root mean square). Half of the valence offsets were within 0.38 eV, but 19 missed by over 1 eV, and the worst by 3.9 eV. Sorted afterwards, those with a face that is said to be made neutral by a partly filled plane, or with a warning of a field, did no better than predicting no change, and those with a gap of over 6 eV were about 1.2 eV off. The work and the dipole are unchecked. About a fifth of the library was added after this comparison: most of its magnets, ordered alloys and semimetals, every crystal of over 24 atoms, and those with Pr, Nd or a noble gas.", "properties": {"valence offset": {"bar": "missed, with a mean error in a change of 0.92 eV, against a bar of 0.35 and 1.76 for predicting no change", "least_change_taken_as_resolved": "0.95 eV"}, "conduction offset": {"bar": "missed, with a mean error in a change of 0.70 eV, against a bar of 0.35 and 1.42 for predicting no change", "least_change_taken_as_resolved": "0.95 eV"}}}, "known_limit": "Our DFT code often warns that a k-mesh, which is shifted off Γ, lacks the crystal's symmetry. For 107 bulk crystals with that warning, the HSE06 gaps were within 0.1 eV of VASP's. Its effect on the slabs is untested.", "warnings": ["Nothing tests how far the two crystals would react in time, or whether this interface could be grown. Other faces, endings or oxygen contents can give very different values."], "substrate": {"formula": "BaTe", "space_group": "Fm-3m", "lattice_lengths_A": [7.02, 7.02, 7.02], "face": "(100)", "cells_in_the_ending": 1, "outer_planes_before_relaxing": "BaTe, BaTe at 3.5 Å", "on_the_relaxed_bare_face": "each element's outermost atom lies at a depth of 0.0 Å for Te and 0.1 Å for Ba", "hse06_gap_eV": 2.04, "r2scan_rvv10_gap_without_spin_orbit_coupling_eV": 1.92, "spin_orbit_coupling_included": true, "bare_ionisation_energy_eV": 4.57, "bare_electron_affinity_eV": 2.53}, "film": {"formula": "AlP", "space_group": "F-43m", "lattice_lengths_A": [5.464, 5.464, 5.464], "face": "(110)", "cells_in_the_ending": 1, "outer_planes_before_relaxing": "AlP, AlP at 1.9 Å", "on_the_relaxed_bare_face": "each element's outermost atom lies at a depth of 0.0 Å for P and 0.6 Å for Al", "note": "The lattice lengths are the unstrained crystal's, and the bare levels the strained film's.", "hse06_gap_eV": 2.27, "r2scan_rvv10_gap_without_spin_orbit_coupling_eV": 1.86, "spin_orbit_coupling_included": false, "bare_ionisation_energy_eV": 6.2, "bare_electron_affinity_eV": 3.94}, "fit": "6 cells of AlP(110) on 5 of BaTe(100), with [1-10] along [01-3], in 123.2 Å² and 180 atoms; the film is strained by +1.6% and −4.2% in the plane and +0.3% along its normal", "values": {"valence_offset_eV": -0.4, "conduction_offset_eV": -0.18, "work_of_separation_J_per_m2": 0.41, "shortest_distance_across_A": 2.76, "interface_dipole_eV": 1.23, "alignment": "staggered (type II), with the lower conduction edge in AlP and the higher valence edge in BaTe"}, "standard_errors": {}, "definitions": {"valence_offset_eV": "The film's valence edge less the substrate's.", "conduction_offset_eV": "The film's conduction edge less the substrate's.", "work_of_separation_J_per_m2": "The energy to part the interface into two relaxed slabs, with the film still strained.", "shortest_distance_across_A": "The shortest distance between an atom of the substrate and one of the film.", "interface_dipole_eV": "How far joining raises the film's levels against the substrate's, from where a common vacuum level puts them."}, "search": ["the learned potential PET-MAD, with D3's dispersion, relaxed 32 placings, and has a work of separation of 0.39 J/m² for this one", "BaTe ends, before relaxing and in one cell of its face, in BaTe, BaTe at 3.5 Å", "AlP ends, before relaxing and in one cell of its face, in AlP, AlP at 1.9 Å"], "other_endings": [], "bonding": "shortest distance across 2.76 Å (Al–Te, the film's atom first); contacts within 1.17 times their covalent radii and 0.7 Å of both atoms' shortest: Al–Te 1.6 per nm² at 2.76–2.80 Å, P–Ba 4.1 per nm² at 3.21–3.61 Å, Al–Ba 0.8 per nm² at 3.73 Å", "structure": {"cell_A": [[4.964, 9.928, 0.0], [-9.928, 4.964, 0.0], [0.0, 0.0, 51.84]], "symbols": "Ba Te Ba Te Ba Te Ba Te Ba Te Ba Te Ba Te Ba Te Ba Te Ba Te Ba Te Ba Te Ba Te Ba Te Ba Te Ba Te Ba Te Ba Te Ba Te Ba Te Ba Te Ba Te Ba Te Ba Te Ba Te Ba Te Ba Te Ba Te Ba Te Ba Te Al P Al P Al P Al P Al P Al P Al P Al P Al P Al P Al P Al P Al P Al P Al P Al P Al P Al P Al P Al P Al P Al P Al P Al P Al P Al P Al P Al P Al P Al P Al P Al P Al P Al P Al P Al P Al P Al P Al P Al P Al P Al P Al P Al P Al P Al P Al P Al P Al P Al P Al P Al P Al P Al P Al P Al P Al P Al P Al P Al P", "substrate_atoms": 60, "positions_from_the_learned_potential_A": [[-2.48, 7.45, 6.84], [-4.96, 4.97, 6.76], [-4.96, 4.97, 10.24], [-2.48, 7.45, 10.26], [-2.48, 7.45, 13.77], [-4.96, 4.96, 13.77], [-4.96, 4.96, 17.28], [-2.48, 7.45, 17.28], [-2.44, 7.41, 20.71], [-4.97, 4.96, 20.74], [-4.96, 4.94, 24.23], [-2.4, 7.26, 24.01], [-2.48, 12.41, 6.84], [-4.96, 9.93, 6.76], [-4.96, 9.93, 10.24], [-2.48, 12.42, 10.26], [-2.48, 12.41, 13.77], [-4.96, 9.93, 13.77], [-4.96, 9.93, 17.28], [-2.48, 12.41, 17.28], [-2.53, 12.44, 20.76], [-4.96, 9.89, 20.79], [-4.77, 9.95, 24.31], [-2.58, 12.55, 24.13], [-7.44, 7.45, 6.84], [-9.92, 4.97, 6.76], [-9.92, 4.97, 10.24], [-7.44, 7.45, 10.26], [-7.45, 7.45, 13.77], [-0.0, 0.0, 13.77], [0.0, 0.0, 17.28], [-7.45, 7.45, 17.28], [-7.42, 7.45, 20.85], [-0.03, 0.09, 20.83], [4.84, 9.92, 24.42], [-7.19, 7.5, 24.67], [2.49, 7.45, 6.84], [0.0, 4.97, 6.76], [0.01, 4.97, 10.24], [2.49, 7.45, 10.26], [2.48, 7.45, 13.77], [0.0, 4.96, 13.77], [-0.0, 4.96, 17.28], [2.48, 7.45, 17.28], [2.47, 7.43, 20.76], [0.01, 4.87, 20.87], [0.15, 5.0, 24.53], [2.47, 7.44, 24.07], [-2.48, 2.49, 6.84], [0.0, 9.93, 6.76], [0.01, 9.93, 10.24], [-2.48, 2.49, 10.26], [-2.48, 2.48, 13.77], [0.0, 9.93, 13.77], [-0.0, 9.93, 17.28], [-2.48, 2.48, 17.28], [-2.51, 2.48, 20.8], [-0.01, 9.97, 20.77], [-0.16, 9.86, 24.28], [-2.71, 2.35, 24.93], [-2.69, 11.96, 44.43], [-7.86, 4.2, 45.08], [-8.93, 4.74, 43.04], [-1.11, 11.17, 42.93], [-2.33, 11.78, 41.0], [-7.75, 4.14, 41.04], [-8.94, 4.73, 39.09], [-1.11, 11.16, 39.09], [-2.32, 11.77, 37.15], [-7.73, 4.13, 37.15], [-8.94, 4.73, 35.21], [-1.11, 11.16, 35.21], [-2.32, 11.77, 33.27], [-7.73, 4.13, 33.27], [-8.95, 4.74, 31.39], [-1.12, 11.16, 31.31], [-2.24, 11.76, 29.28], [-7.68, 4.11, 29.49], [-9.29, 4.92, 28.08], [-1.09, 11.19, 27.28], [2.27, 9.48, 44.43], [-2.9, 1.72, 45.08], [-3.97, 2.25, 43.04], [3.86, 8.68, 42.93], [2.63, 9.29, 41.0], [-2.78, 1.66, 41.04], [-3.97, 2.25, 39.09], [3.86, 8.68, 39.09], [2.65, 9.28, 37.15], [-2.76, 1.65, 37.15], [-3.97, 2.25, 35.21], [3.86, 8.68, 35.21], [2.65, 9.28, 33.27], [-2.76, 1.65, 33.27], [-3.98, 2.26, 31.33], [3.84, 8.71, 31.32], [2.64, 9.34, 29.37], [-2.8, 1.69, 29.36], [-3.97, 2.38, 27.4], [3.76, 8.75, 27.36], [-4.34, 8.65, 44.43], [-4.55, 10.82, 45.08], [-5.62, 11.35, 43.04], [-2.76, 7.86, 42.93], [-3.98, 8.47, 41.0], [-4.44, 10.76, 41.04], [-5.63, 11.35, 39.09], [-2.76, 7.85, 39.09], [-3.97, 8.46, 37.15], [-4.42, 10.75, 37.15], [-5.63, 11.35, 35.21], [-2.76, 7.85, 35.21], [-3.97, 8.46, 33.27], [-4.42, 10.75, 33.27], [-5.62, 11.38, 31.37], [-2.78, 7.86, 31.34], [-4.02, 8.47, 29.41], [-4.39, 10.78, 29.43], [-6.03, 11.54, 28.0], [-2.91, 8.04, 27.38], [0.62, 6.17, 44.43], [0.41, 8.34, 45.08], [-0.66, 8.87, 43.04], [2.2, 5.37, 42.93], [0.98, 5.98, 41.0], [0.53, 8.28, 41.04], [-0.66, 8.87, 39.09], [2.2, 5.37, 39.09], [0.99, 5.97, 37.15], [0.55, 8.27, 37.15], [-0.66, 8.87, 35.21], [2.2, 5.37, 35.21], [0.99, 5.97, 33.27], [0.55, 8.27, 33.27], [-0.67, 8.87, 31.38], [2.21, 5.37, 31.34], [1.01, 5.91, 29.37], [0.59, 8.21, 29.48], [-1.01, 9.07, 28.08], [2.08, 5.38, 27.33], [-6.0, 5.34, 44.43], [-6.21, 7.51, 45.08], [-7.28, 8.04, 43.04], [-4.42, 4.55, 42.93], [-5.64, 5.16, 41.0], [-6.09, 7.45, 41.04], [-7.28, 8.04, 39.09], [-4.42, 4.54, 39.09], [-5.63, 5.15, 37.15], [-6.07, 7.44, 37.15], [-7.28, 8.04, 35.21], [-4.42, 4.54, 35.21], [-5.63, 5.15, 33.27], [-6.07, 7.44, 33.27], [-7.28, 8.04, 31.32], [-4.42, 4.56, 31.34], [-5.62, 5.19, 29.4], [-6.12, 7.46, 29.32], [-7.47, 8.04, 27.42], [-4.56, 4.63, 27.41], [-1.04, 2.86, 44.43], [-1.25, 5.03, 45.08], [-2.31, 5.56, 43.04], [0.55, 2.06, 42.93], [-0.67, 2.67, 41.0], [-1.13, 4.97, 41.04], [-2.32, 5.56, 39.09], [0.55, 2.06, 39.09], [-0.66, 2.66, 37.15], [-1.11, 4.96, 37.15], [-2.32, 5.56, 35.21], [0.55, 2.06, 35.21], [-0.66, 2.66, 33.27], [-1.11, 4.96, 33.27], [-2.32, 5.56, 31.37], [0.53, 2.07, 31.32], [-0.69, 2.65, 29.35], [-1.12, 4.96, 29.39], [-2.73, 5.85, 27.96], [0.37, 2.08, 27.34]], "relaxed_positions_A": [[-2.48, 7.45, 6.84], [-4.96, 4.97, 6.76], [-4.96, 4.97, 10.24], [-2.48, 7.45, 10.26], [-2.48, 7.45, 13.77], [-4.96, 4.96, 13.77], [-4.96, 4.96, 17.28], [-2.48, 7.45, 17.28], [-2.44, 7.41, 20.71], [-4.97, 4.95, 20.75], [-4.97, 4.93, 24.23], [-2.39, 7.25, 24.04], [-2.48, 12.41, 6.84], [-4.96, 9.93, 6.76], [-4.96, 9.93, 10.24], [-2.48, 12.42, 10.26], [-2.48, 12.41, 13.77], [-4.96, 9.93, 13.77], [-4.96, 9.93, 17.28], [-2.48, 12.41, 17.28], [-2.53, 12.43, 20.76], [-4.95, 9.89, 20.81], [-4.78, 9.95, 24.31], [-2.59, 12.55, 24.15], [-7.44, 7.45, 6.84], [-9.92, 4.97, 6.76], [-9.92, 4.97, 10.24], [-7.44, 7.45, 10.26], [-7.45, 7.45, 13.77], [0.0, 0.0, 13.77], [0.0, 0.0, 17.28], [-7.45, 7.45, 17.28], [-7.42, 7.44, 20.82], [-0.03, 0.08, 20.84], [4.83, 9.92, 24.42], [-7.19, 7.49, 24.67], [2.49, 7.45, 6.84], [0.0, 4.97, 6.76], [0.01, 4.97, 10.24], [2.49, 7.45, 10.26], [2.48, 7.45, 13.77], [0.0, 4.96, 13.77], [0.0, 4.96, 17.28], [2.48, 7.45, 17.28], [2.48, 7.43, 20.75], [0.02, 4.87, 20.88], [0.16, 4.99, 24.51], [2.47, 7.45, 24.08], [-2.48, 2.49, 6.84], [0.0, 9.93, 6.76], [0.01, 9.93, 10.24], [-2.48, 2.49, 10.26], [-2.48, 2.48, 13.77], [0.0, 9.93, 13.77], [0.0, 9.93, 17.28], [-2.48, 2.48, 17.28], [-2.51, 2.48, 20.79], [-0.01, 9.96, 20.78], [-0.15, 9.87, 24.25], [-2.71, 2.36, 24.92], [-2.69, 11.97, 44.45], [-7.87, 4.21, 45.09], [-8.93, 4.74, 43.06], [-1.11, 11.17, 42.95], [-2.33, 11.78, 41.01], [-7.75, 4.15, 41.06], [-8.94, 4.74, 39.1], [-1.11, 11.17, 39.1], [-2.32, 11.77, 37.17], [-7.73, 4.14, 37.17], [-8.94, 4.74, 35.23], [-1.11, 11.17, 35.23], [-2.32, 11.77, 33.29], [-7.73, 4.14, 33.29], [-8.95, 4.75, 31.39], [-1.13, 11.17, 31.32], [-2.23, 11.75, 29.28], [-7.67, 4.1, 29.49], [-9.28, 4.91, 28.07], [-1.08, 11.19, 27.28], [2.27, 9.48, 44.45], [-2.9, 1.73, 45.09], [-3.97, 2.26, 43.06], [3.86, 8.69, 42.95], [2.63, 9.3, 41.01], [-2.79, 1.67, 41.06], [-3.97, 2.26, 39.1], [3.86, 8.69, 39.1], [2.65, 9.29, 37.17], [-2.76, 1.65, 37.17], [-3.97, 2.26, 35.23], [3.86, 8.69, 35.23], [2.65, 9.29, 33.29], [-2.76, 1.65, 33.29], [-3.98, 2.26, 31.33], [3.83, 8.71, 31.34], [2.64, 9.35, 29.37], [-2.8, 1.69, 29.36], [-3.96, 2.38, 27.39], [3.75, 8.76, 27.36], [-4.35, 8.66, 44.45], [-4.56, 10.83, 45.09], [-5.62, 11.36, 43.06], [-2.76, 7.86, 42.95], [-3.99, 8.47, 41.01], [-4.44, 10.77, 41.06], [-5.63, 11.36, 39.1], [-2.76, 7.86, 39.1], [-3.97, 8.46, 37.17], [-4.42, 10.76, 37.17], [-5.63, 11.36, 35.23], [-2.76, 7.86, 35.23], [-3.97, 8.46, 33.29], [-4.42, 10.76, 33.29], [-5.63, 11.38, 31.37], [-2.79, 7.86, 31.36], [-4.02, 8.48, 29.42], [-4.39, 10.79, 29.42], [-6.02, 11.53, 27.95], [-2.93, 8.05, 27.39], [0.62, 6.18, 44.45], [0.41, 8.35, 45.09], [-0.66, 8.88, 43.06], [2.2, 5.38, 42.95], [0.98, 5.99, 41.01], [0.52, 8.29, 41.06], [-0.66, 8.88, 39.1], [2.2, 5.38, 39.1], [0.99, 5.98, 37.17], [0.55, 8.27, 37.17], [-0.66, 8.88, 35.23], [2.2, 5.38, 35.23], [0.99, 5.98, 33.29], [0.55, 8.27, 33.29], [-0.67, 8.87, 31.38], [2.2, 5.38, 31.35], [1.02, 5.91, 29.36], [0.6, 8.21, 29.48], [-1.0, 9.06, 28.06], [2.08, 5.37, 27.32], [-6.0, 5.35, 44.45], [-6.21, 7.52, 45.09], [-7.28, 8.05, 43.06], [-4.42, 4.55, 42.95], [-5.64, 5.16, 41.01], [-6.09, 7.46, 41.06], [-7.28, 8.05, 39.1], [-4.42, 4.55, 39.1], [-5.63, 5.15, 37.17], [-6.07, 7.45, 37.17], [-7.28, 8.05, 35.23], [-4.42, 4.55, 35.23], [-5.63, 5.15, 33.29], [-6.07, 7.45, 33.29], [-7.28, 8.04, 31.32], [-4.43, 4.56, 31.35], [-5.61, 5.2, 29.39], [-6.13, 7.47, 29.33], [-7.47, 8.03, 27.41], [-4.56, 4.64, 27.4], [-1.04, 2.87, 44.45], [-1.25, 5.04, 45.09], [-2.31, 5.57, 43.06], [0.55, 2.07, 42.95], [-0.68, 2.68, 41.01], [-1.13, 4.98, 41.06], [-2.32, 5.57, 39.1], [0.55, 2.07, 39.1], [-0.66, 2.67, 37.17], [-1.11, 4.96, 37.17], [-2.32, 5.57, 35.23], [0.55, 2.07, 35.23], [-0.66, 2.67, 33.29], [-1.11, 4.96, 33.29], [-2.32, 5.57, 31.36], [0.53, 2.08, 31.33], [-0.68, 2.64, 29.35], [-1.12, 4.96, 29.39], [-2.71, 5.84, 27.92], [0.38, 2.07, 27.33]], "largest_force_eV_per_A": 0.037}, "run_times": ["structure search with the learned potential PET-MAD and D3 (180 atoms): 352 s on 16 vCPUs (AMD EPYC).", "r²SCAN+rVV10 potentials and edges of a bulk crystal in our DFT code, 2 runs (2 atoms): 9 to 12 s each on 16 vCPUs (AMD EPYC).", "HSE06 band edges of a bulk crystal in our DFT code, 2 runs (2 atoms): 4 to 9 s each on 16 vCPUs (AMD EPYC).", "r²SCAN+rVV10 relaxation of a slab in our DFT code, 3 runs (60 to 180 atoms): 26 to 336 s each on 16 vCPUs (AMD EPYC, Intel Xeon).", "r²SCAN+rVV10 single point of a slab in our DFT code, 3 runs (60 to 180 atoms): 31 to 151 s each on 16 vCPUs (AMD EPYC, Intel Xeon)."]}